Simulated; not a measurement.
{"material": "P6₃/mmc BaAgSb(10-10) on F-43m YPtSb(100)", "family": "junctions of semiconductors and insulators", "design": {"substrate": "YPtSb", "film": "BaAgSb", "fit": 1}, "method": "One abrupt interface between two stoichiometric slabs in vacuum, at 0 K, with the film strained to the substrate. Indices are on the axes of each space group's standard setting. Each crystal was relaxed beforehand in r²SCAN+rVV10 in VASP. The learned potential PET-MAD ranked its faces and endings, and with D3 chose the arrangement, and but for magnetic metals and some other magnets set the film's thinning and inner displacements and each slab's far face, which DFT holds as they are. r²SCAN+rVV10 in our DFT code (PAW, 480 eV, dipole correction) relaxed up to 6 Å on each side of the interface, and the same atoms of each slab alone, for up to three pairs of endings. The values are those of the pair with the highest work of separation less the cost of its two cuts, which is the potential's less what the bare slabs gain in DFT. Band edges are those of the unstrained bulk crystals in HSE06, plus any spin–orbit shift from r²SCAN in VASP, lined up by the atoms' potentials in each slab's middle, and followed to the interface along any field there.", "check_against_measurements": {"summary": "The valence offsets were compared with published measurements on 103 pairs, whatever face was measured, and the conduction offsets on 40, many of them derived from measured gaps. They were 0.91 and 0.93 eV off (root mean square). Half of the valence offsets were within 0.38 eV, but 19 missed by over 1 eV, and the worst by 3.9 eV. Sorted afterwards, those with a face that is said to be made neutral by a partly filled plane, or with a warning of a field, did no better than predicting no change, and those with a gap of over 6 eV were about 1.2 eV off. The work and the dipole are unchecked. About a fifth of the library was added after this comparison: most of its magnets, ordered alloys and semimetals, every crystal of over 24 atoms, and those with Pr, Nd or a noble gas.", "properties": {"valence offset": {"bar": "missed, with a mean error in a change of 0.92 eV, against a bar of 0.35 and 1.76 for predicting no change", "least_change_taken_as_resolved": "0.95 eV"}, "conduction offset": {"bar": "missed, with a mean error in a change of 0.70 eV, against a bar of 0.35 and 1.42 for predicting no change", "least_change_taken_as_resolved": "0.95 eV"}}}, "known_limit": "Our DFT code often warns that a k-mesh, which is shifted off Γ, lacks the crystal's symmetry. For 107 bulk crystals with that warning, the HSE06 gaps were within 0.1 eV of VASP's. Its effect on the slabs is untested.", "warnings": ["Nothing tests how far the two crystals would react in time, or whether this interface could be grown. Other faces, endings or oxygen contents can give very different values."], "caution": "Some of these results are doubtful; see the notes after them.", "substrate": {"formula": "YPtSb", "space_group": "F-43m", "lattice_lengths_A": [6.566, 6.566, 6.566], "face": "(100)", "cells_in_the_ending": 2, "outer_planes_before_relaxing": "Pt, Y₂Sb₂ at 1.6 Å", "on_the_relaxed_bare_face": "each element's outermost atom lies at a depth of 0.0 Å for Pt, 1.0 Å for Sb and 1.1 Å for Y", "hse06_gap_eV": 0.64, "r2scan_rvv10_gap_without_spin_orbit_coupling_eV": 0.53, "spin_orbit_coupling_included": true, "bare_ionisation_energy_eV": 3.83, "bare_electron_affinity_eV": 3.19}, "film": {"formula": "BaAgSb", "space_group": "P6_3/mmc", "lattice_lengths_A": [4.844, 4.844, 9.208], "face": "(10-10)", "cells_in_the_ending": 1, "outer_planes_before_relaxing": "Ag, Sb at 1.4 Å, Ba₂ at 2.8 Å", "on_the_relaxed_bare_face": "each element's outermost atom lies at a depth of 0.0 Å for Ag, 1.2 Å for Sb and 2.6 Å for Ba", "note": "The lattice lengths are the unstrained crystal's, and the bare levels the strained film's.", "hse06_gap_eV": 0.35, "r2scan_rvv10_gap_without_spin_orbit_coupling_eV": 0.26, "spin_orbit_coupling_included": true, "bare_ionisation_energy_eV": 3.33, "bare_electron_affinity_eV": 2.97}, "fit": "2 cells of BaAgSb(10-10) on 4 of YPtSb(100), with [0001] along [01-1], in 86.2 Å² and 156 atoms; the film is strained by +0.8% and −4.2% in the plane and +1.4% along its normal", "values": {"valence_offset_eV": 0.24, "conduction_offset_eV": -0.05, "work_of_separation_J_per_m2": 1.26, "shortest_distance_across_A": 2.73, "interface_dipole_eV": -0.27, "alignment": "between types I and II, as the two conduction edges are nearly level"}, "standard_errors": {}, "definitions": {"valence_offset_eV": "The film's valence edge less the substrate's.", "conduction_offset_eV": "The film's conduction edge less the substrate's.", "work_of_separation_J_per_m2": "The energy to part the interface into two relaxed slabs, with the film still strained.", "shortest_distance_across_A": "The shortest distance between an atom of the substrate and one of the film.", "interface_dipole_eV": "How far joining raises the film's levels against the substrate's, from where a common vacuum level puts them."}, "search": ["the learned potential PET-MAD, with D3's dispersion, relaxed 32 placings, and has a work of separation of 1.35 J/m² for this one", "YPtSb(100) is made neutral by a partly filled outer plane, and ends, before relaxing and in 2 cells of its face, in Pt, Y₂Sb₂ at 1.6 Å", "BaAgSb ends, before relaxing and in one cell of its face, in Ag, Sb at 1.4 Å, Ba₂ at 2.8 Å"], "other_endings": [], "bonding": "shortest distance across 2.73 Å (Sb–Pt, the film's atom first); contacts within 1.17 times their covalent radii and 0.7 Å of both atoms' shortest: Sb–Pt 2.3 per nm² at 2.73–2.76 Å, Ag–Pt 1.2 per nm² at 2.81 Å, Ag–Sb 3.5 per nm² at 2.89–3.12 Å, Ag–Y 3.5 per nm² at 2.91–3.06 Å, Sb–Y 2.3 per nm² at 3.12–3.13 Å, Ba–Sb 1.2 per nm² at 4.02 Å", "structure": {"cell_A": [[0.0, 9.285, 0.0], [-9.285, 0.0, 0.0], [0.0, 0.0, 64.0]], "symbols": "Pt Y Sb Y Sb Pt Pt Y Sb Y Sb Pt Pt Y Sb Y Sb Pt Pt Y Sb Y Sb Pt Pt Y Sb Y Sb Pt Pt Y Sb Y Sb Pt Pt Y Sb Y Sb Pt Pt Y Sb Y Sb Pt Pt Y Sb Y Sb Pt Pt Y Sb Y Sb Pt Pt Y Sb Y Sb Pt Pt Y Sb Y Sb Pt Pt Y Sb Y Sb Pt Pt Y Sb Y Sb Pt Ag Sb Ba Ba Ag Sb Ag Sb Ba Ba Ag Sb Ag Sb Ba Ba Ag Sb Ag Sb Ba Ba Ag Sb Ag Sb Ba Ba Ag Sb Ag Sb Ba Ba Sb Ag Ag Sb Ba Ba Ag Sb Ag Sb Ba Ba Ag Sb Ag Sb Ba Ba Ag Sb Ag Sb Ba Ba Ag Sb Ag Sb Ba Ba Ag Sb Ag Sb Ba Ba Sb Ag", "substrate_atoms": 84, "positions_from_the_learned_potential_A": [[-9.28, 2.33, 7.52], [-9.28, 9.17, 8.66], [-2.39, 2.33, 8.6], [-9.28, 4.76, 8.66], [-6.89, 2.32, 8.61], [-6.96, 4.65, 10.28], [-2.32, 4.65, 10.28], [-2.32, 6.97, 11.93], [-9.28, 4.65, 11.92], [-2.32, 2.32, 11.93], [-9.28, 0.0, 11.92], [-9.28, 2.32, 13.55], [-9.28, 6.96, 13.55], [-0.0, 0.0, 15.19], [-2.32, 2.32, 15.19], [0.0, 4.64, 15.19], [-6.96, 2.32, 15.19], [-6.96, 4.64, 16.83], [-2.32, 4.64, 16.83], [-6.96, 2.32, 18.47], [0.0, 4.64, 18.47], [-2.32, 2.32, 18.47], [0.0, 0.0, 18.47], [-0.0, 2.32, 20.12], [0.0, 6.96, 20.12], [-0.0, 0.0, 21.76], [-2.32, 2.32, 21.76], [0.0, 4.64, 21.76], [-2.32, 6.96, 21.76], [-6.96, 4.64, 23.4], [-2.32, 4.64, 23.4], [-6.97, 2.32, 25.03], [-9.28, 4.64, 25.03], [-6.96, 6.96, 25.01], [-0.0, 9.28, 25.03], [-9.28, 2.27, 26.69], [-0.01, 7.0, 26.66], [-0.08, 9.27, 28.34], [-2.31, 2.35, 28.34], [-0.01, 4.64, 28.29], [-6.96, 2.28, 28.33], [-2.33, 4.62, 29.91], [-4.64, 6.97, 7.52], [-4.64, 4.53, 8.66], [-7.03, 6.97, 8.6], [-4.64, 0.12, 8.66], [-2.25, 6.97, 8.61], [-2.32, 0.0, 10.28], [-6.97, 0.0, 10.28], [-6.96, 2.32, 11.93], [-4.64, 0.0, 11.92], [-6.96, 6.97, 11.93], [-4.64, 4.64, 11.92], [-4.64, 6.96, 13.55], [-4.64, 2.32, 13.55], [-4.64, 4.64, 15.19], [-6.96, 6.96, 15.19], [-4.64, 0.0, 15.19], [-2.32, 6.96, 15.19], [-2.32, 0.0, 16.83], [-6.96, 0.0, 16.83], [-2.32, 6.96, 18.47], [-4.64, 0.0, 18.47], [-6.96, 6.96, 18.47], [-4.64, 4.64, 18.47], [-4.64, 6.96, 20.12], [-4.64, 2.32, 20.12], [-4.64, 4.64, 21.76], [-6.96, 6.96, 21.76], [-4.64, 0.0, 21.76], [-6.96, 2.32, 21.76], [-2.32, 0.0, 23.4], [-6.96, 0.0, 23.4], [-2.32, 6.96, 25.03], [-4.64, 0.0, 25.01], [-2.31, 2.32, 25.03], [-4.64, 4.64, 25.01], [-4.64, 6.99, 26.64], [-4.64, 2.32, 26.65], [-4.65, 4.64, 28.27], [-6.97, 6.94, 28.24], [-4.44, 0.03, 28.27], [-2.32, 6.94, 28.35], [-6.82, 9.24, 29.63], [-4.7, 9.25, 56.48], [-7.02, 9.25, 55.28], [-4.69, 6.93, 53.81], [-4.69, 2.29, 53.81], [-2.37, 9.26, 52.49], [-2.37, 4.61, 52.55], [-4.69, 4.61, 51.01], [-4.69, 9.25, 51.05], [-7.01, 6.93, 49.63], [-7.01, 2.29, 49.64], [-4.69, 9.26, 48.25], [-4.69, 4.61, 48.22], [-7.01, 4.61, 46.77], [-7.02, 9.25, 46.79], [-4.69, 6.93, 45.38], [-4.69, 2.29, 45.38], [-2.37, 9.26, 44.0], [-2.37, 4.61, 43.97], [-4.69, 4.61, 42.52], [-4.69, 9.25, 42.54], [-7.01, 6.93, 41.13], [-7.01, 2.29, 41.13], [-4.69, 9.26, 39.74], [-4.69, 4.61, 39.72], [-7.01, 4.61, 38.26], [-7.02, 9.25, 38.29], [-4.69, 6.93, 36.88], [-4.69, 2.29, 36.88], [-2.38, 0.0, 35.5], [-2.37, 4.62, 35.49], [-4.7, 4.54, 34.11], [-4.68, 9.23, 33.98], [-7.18, 6.99, 32.77], [-6.95, 2.03, 32.26], [-4.58, 4.76, 31.42], [-6.98, 4.66, 30.1], [-0.06, 9.25, 56.48], [-2.38, 9.25, 55.28], [-0.05, 6.93, 53.81], [-0.05, 2.29, 53.81], [-7.02, 9.26, 52.49], [-7.02, 4.61, 52.55], [-0.05, 4.61, 51.01], [-0.05, 9.25, 51.05], [-2.37, 6.93, 49.63], [-2.37, 2.29, 49.64], [-0.05, 9.26, 48.25], [-0.05, 4.61, 48.22], [-2.37, 4.61, 46.77], [-2.37, 9.25, 46.79], [-0.05, 6.93, 45.38], [-0.05, 2.29, 45.38], [-7.02, 9.26, 44.0], [-7.01, 4.61, 43.97], [-0.05, 4.61, 42.52], [-0.05, 9.25, 42.54], [-2.37, 6.93, 41.13], [-2.37, 2.29, 41.13], [-0.05, 9.26, 39.74], [-0.05, 4.61, 39.72], [-2.37, 4.61, 38.26], [-2.37, 9.25, 38.29], [-0.05, 6.93, 36.88], [-0.05, 2.29, 36.88], [-7.0, 0.02, 35.49], [-7.01, 4.61, 35.51], [-0.04, 4.41, 34.11], [-0.06, 0.09, 34.01], [-2.27, 6.99, 32.65], [-2.4, 2.21, 32.43], [-0.09, 4.6, 31.43], [-4.97, 7.41, 30.6]], "relaxed_positions_A": [[-9.28, 2.33, 7.52], [-9.28, 9.17, 8.66], [-2.39, 2.33, 8.6], [-9.28, 4.76, 8.66], [-6.89, 2.32, 8.61], [-6.96, 4.65, 10.28], [-2.32, 4.65, 10.28], [-2.32, 6.97, 11.93], [-9.28, 4.65, 11.92], [-2.32, 2.32, 11.93], [-9.28, 0.0, 11.92], [-9.28, 2.32, 13.55], [-9.28, 6.96, 13.55], [0.0, 0.0, 15.19], [-2.32, 2.32, 15.19], [0.0, 4.64, 15.19], [-6.96, 2.32, 15.19], [-6.96, 4.64, 16.83], [-2.32, 4.64, 16.83], [-6.96, 2.32, 18.47], [0.0, 4.64, 18.47], [-2.32, 2.32, 18.47], [0.0, 0.0, 18.47], [0.0, 2.32, 20.12], [0.0, 6.96, 20.12], [0.0, 0.0, 21.76], [-2.32, 2.32, 21.76], [0.0, 4.64, 21.76], [-2.32, 6.96, 21.76], [-6.96, 4.64, 23.4], [-2.32, 4.64, 23.4], [-6.97, 2.32, 25.04], [-9.28, 4.64, 25.04], [-6.97, 6.98, 25.03], [0.0, 9.29, 25.05], [-9.28, 2.28, 26.67], [-0.01, 7.01, 26.66], [-0.11, 9.28, 28.37], [-2.31, 2.32, 28.38], [-0.02, 4.65, 28.29], [-6.96, 2.3, 28.34], [-2.33, 4.61, 29.85], [-4.64, 6.97, 7.52], [-4.64, 4.53, 8.66], [-7.03, 6.97, 8.6], [-4.64, 0.12, 8.66], [-2.25, 6.97, 8.61], [-2.32, 0.0, 10.28], [-6.97, 0.0, 10.28], [-6.96, 2.32, 11.93], [-4.64, 0.0, 11.92], [-6.96, 6.97, 11.93], [-4.64, 4.64, 11.92], [-4.64, 6.96, 13.55], [-4.64, 2.32, 13.55], [-4.64, 4.64, 15.19], [-6.96, 6.96, 15.19], [-4.64, 0.0, 15.19], [-2.32, 6.96, 15.19], [-2.32, 0.0, 16.83], [-6.96, 0.0, 16.83], [-2.32, 6.96, 18.47], [-4.64, 0.0, 18.47], [-6.96, 6.96, 18.47], [-4.64, 4.64, 18.47], [-4.64, 6.96, 20.12], [-4.64, 2.32, 20.12], [-4.64, 4.64, 21.76], [-6.96, 6.96, 21.76], [-4.64, 0.0, 21.76], [-6.96, 2.32, 21.76], [-2.32, 0.0, 23.4], [-6.96, 0.0, 23.4], [-2.32, 6.96, 25.05], [-4.64, 0.0, 25.03], [-2.31, 2.33, 25.05], [-4.65, 4.65, 25.03], [-4.64, 6.98, 26.64], [-4.64, 2.32, 26.63], [-4.64, 4.63, 28.27], [-6.96, 6.93, 28.29], [-4.43, 0.03, 28.29], [-2.33, 6.96, 28.4], [-6.83, 9.26, 29.57], [-4.7, 9.21, 56.46], [-7.03, 9.21, 55.26], [-4.7, 6.89, 53.78], [-4.7, 2.25, 53.79], [-2.38, 9.22, 52.47], [-2.38, 4.56, 52.52], [-4.7, 4.57, 50.98], [-4.7, 9.21, 51.03], [-7.02, 6.89, 49.61], [-7.01, 2.25, 49.61], [-4.7, 9.21, 48.22], [-4.7, 4.57, 48.2], [-7.02, 4.57, 46.75], [-7.02, 9.21, 46.77], [-4.7, 6.89, 45.36], [-4.69, 2.25, 45.36], [-2.38, 9.21, 43.97], [-2.37, 4.57, 43.95], [-4.7, 4.57, 42.49], [-4.7, 9.21, 42.52], [-7.02, 6.89, 41.11], [-7.01, 2.25, 41.11], [-4.7, 9.21, 39.72], [-4.7, 4.57, 39.69], [-7.02, 4.57, 38.24], [-7.02, 9.21, 38.27], [-4.7, 6.89, 36.85], [-4.69, 2.25, 36.85], [-2.38, -0.04, 35.46], [-2.38, 4.58, 35.47], [-4.7, 4.52, 34.09], [-4.69, 9.21, 33.95], [-7.17, 6.9, 32.8], [-6.97, 2.11, 32.36], [-4.6, 4.77, 31.4], [-6.99, 4.64, 30.05], [-0.06, 9.21, 56.46], [-2.38, 9.21, 55.26], [-0.05, 6.89, 53.78], [-0.05, 2.25, 53.79], [-7.02, 9.22, 52.47], [-7.02, 4.56, 52.52], [-0.05, 4.57, 50.98], [-0.05, 9.21, 51.03], [-2.38, 6.89, 49.61], [-2.37, 2.25, 49.61], [-0.05, 9.21, 48.22], [-0.05, 4.57, 48.2], [-2.38, 4.57, 46.75], [-2.38, 9.21, 46.77], [-0.05, 6.89, 45.36], [-0.05, 2.25, 45.36], [-7.02, 9.21, 43.97], [-7.02, 4.57, 43.95], [-0.05, 4.57, 42.49], [-0.05, 9.21, 42.52], [-2.38, 6.89, 41.11], [-2.37, 2.25, 41.11], [-0.05, 9.21, 39.72], [-0.05, 4.57, 39.69], [-2.38, 4.57, 38.24], [-2.38, 9.21, 38.27], [-0.05, 6.89, 36.85], [-0.05, 2.25, 36.85], [-7.01, -0.02, 35.45], [-7.01, 4.55, 35.48], [-0.05, 4.41, 34.1], [-0.07, 0.07, 33.97], [-2.26, 6.93, 32.64], [-2.4, 2.21, 32.4], [-0.08, 4.55, 31.41], [-4.98, 7.45, 30.65]], "largest_force_eV_per_A": 0.025}, "notes_on_the_results": {"warnings": ["YPtSb's bare levels, and so the dipole, are those of its partly filled plane, and may be far from a real surface's. So may the line-up, where the crystals hardly bond.", "The joined cell has rearranged, moving an atom of Ag in BaAgSb by 4.0 Å, and another search could end elsewhere.", "The crystals have begun to react or mix, and the values include that. These atoms have lost at least half of their shortest bonds to their own crystal, and are bonded to the other: 1 Ag of BaAgSb (from Sb to Pt)."]}, "run_times": ["structure search with the learned potential PET-MAD and D3 (156 atoms): 390 s on 16 vCPUs (AMD EPYC).", "r²SCAN+rVV10 potentials and edges of a bulk crystal in our DFT code, 2 runs (3 to 6 atoms): 6 s each on 16 vCPUs (AMD EPYC).", "HSE06 band edges of a bulk crystal in our DFT code, 2 runs (3 to 6 atoms): 9 to 11 s each on 16 vCPUs (AMD EPYC).", "r²SCAN+rVV10 relaxation of a slab in our DFT code, 3 runs (72 to 156 atoms): 94 to 707 s each on 16 vCPUs (Intel Xeon).", "r²SCAN+rVV10 single point of a slab in our DFT code, 3 runs (72 to 156 atoms): 60 to 359 s each on 16 vCPUs (Intel Xeon)."]}